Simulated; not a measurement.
{"formula": "Cs6VP4", "space_group": "P6_3mc", "property": "orbital make-up of the electronic states", "method": {"name": "r²SCAN+rVV10, with Löwdin's projections of the states", "program": "our DFT code", "known_error": "In our tests on 61 crystals, our DFT code and VASP agreed within 0.05 eV on a centre and 1 point on a share nine times in ten, but another choice of orbitals often changes a share by 10 to 60% of itself, and typically moves a centre by 0.1 eV, or by 0.3 for an early metal's d and 0.7 for a metal's p."}, "notes": ["Our DFT code projects the states on free atoms' orbitals, made orthogonal by Löwdin's method, and our own script averages over energy, so counts and shares are approximate.", "A shell's centre is the mean energy of the middle 80% of its filled states, over all its element's atoms, and its marks are the means around their 10% and 90% points. Its count includes its share of the bonds, so a formally empty shell has one too.", "Energies are from the Fermi level, and states are counted down to −17 eV. A shell may have gaps between its marks, so its centre is a mean and needn't be a level. Weight in a distant band can pull a mark far out, and the centre too.", "Densities of states are of both spins, and are converged to about 5%, except beside narrow peaks and in dips. Those at the Fermi level are averaged over about 0.1 eV, so beside a steep edge they take in its tail.", "The empty d shell of Cs isn't projected on, though those of Ca, Sr and Ba are. So the other atoms' figures take in part of that weight, and can read up to about a fifth higher than they would beside one of those three.", "The rest of the states lies in shells that aren't named, such as most elements' outer s, or in no orbital, as between the atoms. Most metals' empty p shells aren't projected on, so their neighbours' counts and shares take in part of that weight.", "These states are calculated without spin–orbit coupling, which would split Cs 5p."], "caution": "The crystal's structure or ground state is in some doubt; see the notes after the results.", "values": {"filled_shells": {"Cs 5p": {"electrons_per_atom": 5.9, "centre_eV": -9.6, "lower_mark_eV": -10.3, "upper_mark_eV": -8.8}, "V 3d": {"electrons_per_atom": 3.8, "centre_eV": -1.55, "lower_mark_eV": null, "upper_mark_eV": -1.3}, "P 3p": {"electrons_per_atom": 4.3, "centre_eV": -1.26, "lower_mark_eV": -2.1, "upper_mark_eV": -0.2}}, "states_at_the_fermi_level_per_eV_per_atom": 0.58, "mean_states_per_eV_per_atom_in_ranges_from_the_fermi_level": {"−1.5 to 0 eV": 0.86, "−0.3 to 0 eV": 0.86, "0 to 0.3 eV": 0.27, "0 to 1.5 eV": 0.23}, "shares_at_the_fermi_level_percent": {"P 3p": 88, "V 3d": 1, "the rest": 12}, "states_at_the_fermi_level_per_eV_per_atom_of_its_element": {"V 3d": 0.041, "P 3p": 1.39}}, "structure": {"cell": {"a": 10.584, "c": 8.681}, "sites": [["Cs", "6c", 0.1439, 0.8561, 0], ["Cs", "6c", 0.4628, 0.5372, 0.3112], ["V", "2b", "1/3", "2/3", 0.7116], ["P", "2b", "1/3", "2/3", 0.9717], ["P", "6c", 0.2151, 0.7849, 0.6283]], "relaxed_in": "r²SCAN+rVV10", "starting_structure": "a guess, made by putting other elements into a known structure and scaling its cell"}, "ground_state": {"method": "r²SCAN+rVV10", "program": "our DFT code", "energy_above_hull_meV_per_atom": 15, "magnetic_order": "ferromagnetic", "kind_of_order_is_decided_in_this_method": false}, "notes_on_the_results": {"notes": ["Part of V 3d lies far down, among the s bands, which pull its lower mark down to −3.7 eV, so that isn't given as a value.", "Within 1.5 eV of the Fermi level the density of states, per eV and atom and averaged over about 0.1 eV, is highest (2.74) at −1.45 eV. It stays above half of that from −1.73 to −1.27 eV, which reaches beyond those 1.5 eV. Unaveraged, it is under 0.002, as in a gap or a very light band, from about +0.48 to +0.83 eV.", "The remaining notes are on the crystal's structure and ground state.", "The magnetic order is undecided, since the lowest states are too close to rank with confidence. DFT often gives a metal weak moments that the real one lacks, so this one's may not be real.", "The ground state's Fermi level lies about 0.5 eV below a gap of about 0.4 eV, with 2 holes between them for every 22 atoms."]}, "run_times": {"this_property": ["Our DFT code, r²SCAN+rVV10 single point with density of states (22 atoms, 4×4×4 k-mesh, 392-point k-mesh for the density of states, spin-polarised): 1.9 min on 16 vCPUs (AMD EPYC)."]}}